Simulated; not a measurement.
{"material": "I4/mmm Ca₄As₂O(001) on P6₃/mmc BN(0001)", "family": "junctions of semiconductors and insulators", "design": {"substrate": "BN", "film": "Ca4As2O", "fit": 1}, "method": "One abrupt interface between two stoichiometric slabs in vacuum, at 0 K, with the film strained to the substrate. Indices are on the axes of each space group's standard setting. Each crystal was relaxed beforehand in r²SCAN+rVV10 in VASP. The learned potential PET-MAD ranked its faces and endings, and with D3 chose the arrangement, and but for magnetic metals and some other magnets set the film's thinning and inner displacements and each slab's far face, which DFT holds as they are. r²SCAN+rVV10 in our DFT code (PAW, 480 eV, dipole correction) relaxed up to 6 Å on each side of the interface, and the same atoms of each slab alone, for up to three pairs of endings. The values are those of the pair with the highest work of separation less the cost of its two cuts, which is the potential's less what the bare slabs gain in DFT. Band edges are those of the unstrained bulk crystals in HSE06, plus any spin–orbit shift from r²SCAN in VASP, lined up by the atoms' potentials in each slab's middle, and followed to the interface along any field there.", "check_against_measurements": {"summary": "The valence offsets were compared with published measurements on 103 pairs, whatever face was measured, and the conduction offsets on 40, many of them derived from measured gaps. They were 0.91 and 0.93 eV off (root mean square). Half of the valence offsets were within 0.38 eV, but 19 missed by over 1 eV, and the worst by 3.9 eV. Sorted afterwards, those with a face that is said to be made neutral by a partly filled plane, or with a warning of a field, did no better than predicting no change, and those with a gap of over 6 eV were about 1.2 eV off. The work and the dipole are unchecked. About a fifth of the library was added after this comparison: most of its magnets, ordered alloys and semimetals, every crystal of over 24 atoms, and those with Pr, Nd or a noble gas.", "properties": {"valence offset": {"bar": "missed, with a mean error in a change of 0.92 eV, against a bar of 0.35 and 1.76 for predicting no change", "least_change_taken_as_resolved": "0.95 eV"}, "conduction offset": {"bar": "missed, with a mean error in a change of 0.70 eV, against a bar of 0.35 and 1.42 for predicting no change", "least_change_taken_as_resolved": "0.95 eV"}}}, "known_limit": "Our DFT code often warns that a k-mesh, which is shifted off Γ, lacks the crystal's symmetry. For 107 bulk crystals with that warning, the HSE06 gaps were within 0.1 eV of VASP's. Its effect on the slabs is untested.", "warnings": ["Nothing tests how far the two crystals would react in time, or whether this interface could be grown. Other faces, endings or oxygen contents can give very different values."], "substrate": {"formula": "BN", "space_group": "P6_3/mmc", "lattice_lengths_A": [2.502, 2.502, 6.471], "face": "(0001)", "cells_in_the_ending": 1, "outer_planes_before_relaxing": "BN, BN at 3.2 Å", "on_the_relaxed_bare_face": "each element's outermost atom lies at a depth of 0.0 Å for B and 0.0 Å for N", "hse06_gap_eV": 5.52, "r2scan_rvv10_gap_without_spin_orbit_coupling_eV": 4.72, "spin_orbit_coupling_included": false, "bare_ionisation_energy_eV": 6.58, "bare_electron_affinity_eV": 1.07}, "film": {"formula": "Ca4As2O", "space_group": "I4/mmm", "lattice_lengths_A": [4.53, 4.53, 15.358], "face": "(001)", "cells_in_the_ending": 1, "outer_planes_before_relaxing": "Ca, As at 0.5 Å, Ca₂O at 2.6 Å", "on_the_relaxed_bare_face": "each element's outermost atom lies at a depth of 0.0 Å for Ca, 0.4 Å for As and 2.5 Å for O", "note": "The lattice lengths are the unstrained crystal's, and the bare levels the strained film's.", "hse06_gap_eV": 1.86, "r2scan_rvv10_gap_without_spin_orbit_coupling_eV": 1.55, "spin_orbit_coupling_included": true, "bare_ionisation_energy_eV": 3.86, "bare_electron_affinity_eV": 2.0}, "fit": "4 cells of Ca₄As₂O(001) on 15 of BN(0001), with [100] along [7-5-20], in 81.3 Å² and 264 atoms; the film is strained by +1.5% and −2.4% in the plane and +0.4% along its normal", "values": {"valence_offset_eV": 3.34, "conduction_offset_eV": -0.32, "work_of_separation_J_per_m2": 0.34, "shortest_distance_across_A": 3.09, "interface_dipole_eV": 0.61, "alignment": "straddling (type I), with the lower conduction edge in Ca₄As₂O and the higher valence edge in Ca₄As₂O"}, "standard_errors": {}, "definitions": {"valence_offset_eV": "The film's valence edge less the substrate's.", "conduction_offset_eV": "The film's conduction edge less the substrate's.", "work_of_separation_J_per_m2": "The energy to part the interface into two relaxed slabs, with the film still strained.", "shortest_distance_across_A": "The shortest distance between an atom of the substrate and one of the film.", "interface_dipole_eV": "How far joining raises the film's levels against the substrate's, from where a common vacuum level puts them."}, "search": ["the learned potential PET-MAD, with D3's dispersion, relaxed 32 placings, and has a work of separation of 0.26 J/m² for this one", "BN ends, before relaxing and in one cell of its face, in BN, BN at 3.2 Å", "Ca₄As₂O ends, before relaxing and in one cell of its face, in Ca, As at 0.5 Å, Ca₂O at 2.6 Å"], "other_endings": [], "bonding": "shortest distance across 3.09 Å (Ca–N, the film's atom first); contacts within 1.17 times their covalent radii and 0.7 Å of both atoms' shortest: none", "structure": {"cell_A": [[-2.502, 8.668, 0.0], [-8.758, -2.167, 0.0], [0.0, 0.0, 53.76]], "symbols": "B N B N B N B N B N B N B N B N B N B N B N B N B N B N B N B N B N B N B N B N B N B N B N B N B N B N B N B N B N B N B N B N B N B N B N B N B N B N B N B N B N B N B N B N B N B N B N B N B N B N B N B N B N B N B N B N B N B N B N B N B N B N B N B N B N B N B N B N B N B N B N B N B N B N B N B N B N B N B N B N B N B N B N B N B N B N B N B N B N B N Ca As Ca Ca O As Ca Ca As Ca Ca O As Ca Ca As Ca Ca O As Ca Ca As Ca Ca O As Ca Ca As Ca Ca O As Ca Ca As Ca Ca O As Ca Ca As Ca Ca O As Ca Ca As Ca Ca O As Ca Ca As Ca Ca O As Ca Ca As Ca Ca O As Ca Ca As Ca Ca O As Ca Ca As Ca Ca O As Ca", "substrate_atoms": 180, "positions_from_the_learned_potential_A": [[-7.49, 1.44, 6.84], [-6.24, 0.72, 6.84], [-6.27, 0.71, 10.16], [-7.52, 1.44, 10.16], [-7.51, 1.44, 13.53], [-6.26, 0.72, 13.53], [-6.26, 0.72, 16.76], [-7.51, 1.44, 16.76], [-7.49, 1.44, 20.11], [-6.23, 0.72, 20.12], [-6.22, 0.69, 23.42], [-7.47, 1.41, 23.4], [-8.74, 3.61, 6.84], [-7.49, 2.89, 6.84], [-7.52, 2.88, 10.16], [-8.77, 3.6, 10.16], [-8.76, 3.61, 13.53], [-7.51, 2.89, 13.53], [-7.51, 2.89, 16.76], [-8.76, 3.61, 16.76], [-8.74, 3.61, 20.12], [-7.49, 2.89, 20.12], [-7.48, 2.86, 23.36], [-8.73, 3.58, 23.32], [-9.99, 5.78, 6.84], [-8.74, 5.06, 6.84], [-8.77, 5.05, 10.16], [-10.02, 5.77, 10.16], [-10.01, 5.78, 13.53], [-8.76, 5.06, 13.53], [-8.76, 5.06, 16.76], [-10.01, 5.78, 16.76], [-9.99, 5.78, 20.12], [-8.74, 5.05, 20.13], [-8.72, 5.02, 23.4], [-9.97, 5.75, 23.48], [-4.99, 1.44, 6.84], [-3.74, 0.72, 6.84], [-3.76, 0.71, 10.16], [-5.01, 1.44, 10.16], [-5.0, 1.44, 13.53], [-3.75, 0.72, 13.53], [-3.75, 0.72, 16.76], [-5.0, 1.44, 16.76], [-4.98, 1.44, 20.11], [-3.73, 0.72, 20.12], [-3.71, 0.69, 23.42], [-4.97, 1.42, 23.53], [-6.24, 3.61, 6.84], [-4.99, 2.89, 6.84], [-5.01, 2.88, 10.16], [-6.27, 3.6, 10.16], [-6.26, 3.61, 13.53], [-5.0, 2.89, 13.53], [-5.0, 2.89, 16.76], [-6.26, 3.61, 16.76], [-6.23, 3.61, 20.12], [-4.98, 2.88, 20.12], [-4.97, 2.87, 23.36], [-6.22, 3.58, 23.31], [-7.49, 5.78, 6.84], [-6.24, 5.06, 6.84], [-6.27, 5.05, 10.16], [-7.52, 5.77, 10.16], [-7.51, 5.78, 13.53], [-6.26, 5.06, 13.53], [-6.26, 5.06, 16.76], [-7.51, 5.78, 16.76], [-7.49, 5.78, 20.12], [-6.24, 5.05, 20.13], [-6.22, 5.02, 23.37], [-7.47, 5.75, 23.43], [-6.24, -0.72, 6.84], [-7.49, 7.22, 6.84], [-7.52, 7.21, 10.16], [-6.27, -0.73, 10.16], [-6.26, -0.72, 13.53], [-7.51, 7.22, 13.53], [-7.51, 7.22, 16.76], [-6.26, -0.72, 16.76], [-6.23, -0.73, 20.12], [-7.49, 7.22, 20.12], [-7.48, 7.2, 23.4], [-6.22, -0.75, 23.33], [-2.49, 1.44, 6.84], [-1.23, 0.72, 6.84], [-1.26, 0.71, 10.16], [-2.51, 1.44, 10.16], [-2.5, 1.44, 13.53], [-1.25, 0.72, 13.53], [-1.25, 0.72, 16.76], [-2.5, 1.44, 16.76], [-2.48, 1.44, 20.11], [-1.23, 0.72, 20.11], [-1.22, 0.69, 23.37], [-2.47, 1.42, 23.34], [-3.74, 3.61, 6.84], [-2.49, 2.89, 6.84], [-2.51, 2.88, 10.16], [-3.76, 3.6, 10.16], [-3.75, 3.61, 13.53], [-2.5, 2.89, 13.53], [-2.5, 2.89, 16.76], [-3.75, 3.61, 16.76], [-3.73, 3.61, 20.12], [-2.48, 2.88, 20.12], [-2.48, 2.86, 23.33], [-3.73, 3.58, 23.3], [-4.99, 5.78, 6.84], [-3.74, 5.06, 6.84], [-3.76, 5.05, 10.16], [-5.01, 5.77, 10.16], [-5.0, 5.78, 13.53], [-3.75, 5.06, 13.53], [-3.75, 5.06, 16.76], [-5.0, 5.78, 16.76], [-4.98, 5.77, 20.12], [-3.73, 5.05, 20.12], [-3.72, 5.02, 23.38], [-4.97, 5.75, 23.46], [-3.74, -0.72, 6.84], [-4.99, 7.22, 6.84], [-5.01, 7.21, 10.16], [-3.76, -0.73, 10.16], [-3.75, -0.72, 13.53], [-5.0, 7.22, 13.53], [-5.0, 7.22, 16.76], [-3.75, -0.72, 16.76], [-3.73, -0.73, 20.12], [-4.98, 7.22, 20.13], [-4.96, 7.2, 23.38], [-3.72, -0.75, 23.42], [-8.74, -0.72, 6.84], [-7.49, -1.44, 6.84], [-7.52, -1.45, 10.16], [-8.77, -0.73, 10.16], [-8.76, -0.72, 13.53], [-7.51, -1.44, 13.53], [-7.51, -1.44, 16.76], [-8.76, -0.72, 16.76], [-8.74, -0.73, 20.11], [-7.48, -1.45, 20.11], [-7.46, -1.47, 23.43], [-8.72, -0.75, 23.44], [-1.23, 3.61, 6.84], [-8.74, 0.72, 6.84], [-8.77, 0.71, 10.16], [-1.26, 3.6, 10.16], [-1.25, 3.61, 13.53], [-8.76, 0.72, 13.53], [-8.76, 0.72, 16.76], [-1.25, 3.61, 16.76], [-1.23, 3.61, 20.11], [-8.74, 0.72, 20.12], [-8.72, 0.69, 23.37], [-1.22, 3.58, 23.37], [-2.49, 5.78, 6.84], [-9.99, 2.89, 6.84], [-10.02, 2.88, 10.16], [-2.51, 5.77, 10.16], [-2.5, 5.78, 13.53], [-10.01, 2.89, 13.53], [-10.01, 2.89, 16.76], [-2.5, 5.78, 16.76], [-2.48, 5.77, 20.12], [-9.99, 2.89, 20.12], [-9.97, 2.86, 23.33], [-2.47, 5.75, 23.34], [-3.74, 7.95, 6.84], [-2.49, 7.22, 6.84], [-2.51, 7.21, 10.16], [-3.76, 7.94, 10.16], [-3.75, 7.95, 13.53], [-2.5, 7.22, 13.53], [-2.5, 7.22, 16.76], [-3.75, 7.95, 16.76], [-3.73, 7.94, 20.12], [-2.48, 7.22, 20.13], [-2.47, 7.2, 23.35], [-3.72, 7.92, 23.3], [-9.07, 0.68, 46.92], [-7.51, 3.38, 46.52], [-6.89, 1.22, 44.4], [-9.7, 2.84, 44.39], [-9.07, 0.67, 44.44], [-7.51, 3.38, 42.29], [-9.07, 0.68, 41.76], [-7.51, 3.38, 39.34], [-9.07, 0.68, 38.81], [-9.7, 2.84, 36.69], [-6.89, 1.22, 36.69], [-7.51, 3.38, 36.69], [-5.95, 6.09, 34.58], [-7.51, 3.38, 34.05], [-9.07, 0.68, 31.63], [-7.51, 3.38, 31.1], [-6.89, 1.22, 28.99], [-9.7, 2.84, 28.94], [-9.07, 0.67, 28.88], [-7.5, 3.39, 26.84], [-5.91, 6.07, 26.4], [-10.33, 5.01, 46.92], [-6.26, -0.95, 46.52], [-8.14, 5.55, 44.4], [-8.45, -1.49, 44.39], [-10.33, 5.01, 44.44], [-6.26, -0.95, 42.29], [-10.33, 5.01, 41.76], [-6.26, -0.95, 39.34], [-10.33, 5.01, 38.81], [-8.45, -1.49, 36.69], [-8.14, 5.55, 36.69], [-6.26, -0.95, 36.69], [-4.7, 1.76, 34.58], [-6.26, -0.95, 34.05], [-10.33, 5.01, 31.63], [-6.26, -0.95, 31.1], [-8.14, 5.55, 28.95], [-8.45, -1.49, 28.99], [-10.33, 5.02, 28.88], [-6.27, -0.94, 26.81], [-4.77, 1.77, 26.42], [-4.7, 1.76, 46.92], [-3.13, 4.47, 46.52], [-2.51, 2.3, 44.4], [-5.32, 3.93, 44.39], [-4.7, 1.76, 44.44], [-3.13, 4.47, 42.29], [-4.7, 1.76, 41.76], [-3.13, 4.47, 39.34], [-4.7, 1.76, 38.81], [-5.32, 3.93, 36.69], [-2.51, 2.3, 36.69], [-3.13, 4.47, 36.69], [-10.33, 5.01, 34.58], [-3.13, 4.47, 34.05], [-4.7, 1.76, 31.63], [-3.13, 4.47, 31.1], [-2.51, 2.3, 28.94], [-5.32, 3.93, 28.98], [-4.7, 1.75, 28.88], [-3.14, 4.47, 26.83], [-10.38, 5.06, 26.42], [-5.95, 6.1, 46.92], [-1.88, 0.13, 46.52], [-3.76, 6.63, 44.4], [-4.07, -0.41, 44.39], [-5.95, 6.09, 44.44], [-1.88, 0.13, 42.29], [-5.95, 6.09, 41.76], [-1.88, 0.13, 39.34], [-5.95, 6.09, 38.81], [-4.07, -0.41, 36.69], [-3.76, 6.64, 36.69], [-1.88, 0.13, 36.69], [-9.07, 0.68, 34.58], [-1.88, 0.13, 34.05], [-5.95, 6.09, 31.63], [-1.88, 0.13, 31.1], [-3.76, 6.63, 28.98], [-4.07, -0.41, 28.95], [-5.95, 6.09, 28.89], [-1.88, 0.12, 26.84], [-9.02, 0.64, 26.41]], "relaxed_positions_A": [[-7.49, 1.44, 6.84], [-6.24, 0.72, 6.84], [-6.27, 0.71, 10.16], [-7.52, 1.44, 10.16], [-7.51, 1.44, 13.53], [-6.26, 0.72, 13.53], [-6.26, 0.72, 16.76], [-7.51, 1.44, 16.76], [-7.49, 1.44, 20.06], [-6.24, 0.72, 20.06], [-6.23, 0.69, 23.36], [-7.47, 1.42, 23.34], [-8.74, 3.61, 6.84], [-7.49, 2.89, 6.84], [-7.52, 2.88, 10.16], [-8.77, 3.6, 10.16], [-8.76, 3.61, 13.53], [-7.51, 2.89, 13.53], [-7.51, 2.89, 16.76], [-8.76, 3.61, 16.76], [-8.74, 3.6, 20.06], [-7.49, 2.88, 20.05], [-7.47, 2.87, 23.35], [-8.73, 3.59, 23.31], [-9.99, 5.78, 6.84], [-8.74, 5.06, 6.84], [-8.77, 5.05, 10.16], [-10.02, 5.77, 10.16], [-10.01, 5.78, 13.53], [-8.76, 5.06, 13.53], [-8.76, 5.06, 16.76], [-10.01, 5.78, 16.76], [-9.99, 5.77, 20.05], [-8.74, 5.05, 20.06], [-8.72, 5.03, 23.36], [-9.98, 5.75, 23.41], [-4.99, 1.44, 6.84], [-3.74, 0.72, 6.84], [-3.76, 0.71, 10.16], [-5.01, 1.44, 10.16], [-5.0, 1.44, 13.53], [-3.75, 0.72, 13.53], [-3.75, 0.72, 16.76], [-5.0, 1.44, 16.76], [-4.99, 1.44, 20.05], [-3.74, 0.72, 20.06], [-3.71, 0.7, 23.36], [-4.97, 1.42, 23.44], [-6.24, 3.61, 6.84], [-4.99, 2.89, 6.84], [-5.01, 2.88, 10.16], [-6.27, 3.6, 10.16], [-6.26, 3.61, 13.53], [-5.0, 2.89, 13.53], [-5.0, 2.89, 16.76], [-6.26, 3.61, 16.76], [-6.24, 3.61, 20.06], [-4.99, 2.88, 20.06], [-4.97, 2.88, 23.33], [-6.22, 3.59, 23.29], [-7.49, 5.78, 6.84], [-6.24, 5.06, 6.84], [-6.27, 5.05, 10.16], [-7.52, 5.77, 10.16], [-7.51, 5.78, 13.53], [-6.26, 5.06, 13.53], [-6.26, 5.06, 16.76], [-7.51, 5.78, 16.76], [-7.49, 5.77, 20.06], [-6.24, 5.05, 20.06], [-6.22, 5.03, 23.33], [-7.47, 5.76, 23.35], [-6.24, -0.72, 6.84], [-7.49, 7.22, 6.84], [-7.52, 7.21, 10.16], [-6.27, -0.73, 10.16], [-6.26, -0.72, 13.53], [-7.51, 7.22, 13.53], [-7.51, 7.22, 16.76], [-6.26, -0.72, 16.76], [-6.24, -0.73, 20.06], [-7.49, 7.22, 20.06], [-7.48, 7.21, 23.34], [-6.22, -0.74, 23.28], [-2.49, 1.44, 6.84], [-1.23, 0.72, 6.84], [-1.26, 0.71, 10.16], [-2.51, 1.44, 10.16], [-2.5, 1.44, 13.53], [-1.25, 0.72, 13.53], [-1.25, 0.72, 16.76], [-2.5, 1.44, 16.76], [-2.48, 1.44, 20.06], [-1.23, 0.72, 20.05], [-1.22, 0.7, 23.35], [-2.47, 1.43, 23.32], [-3.74, 3.61, 6.84], [-2.49, 2.89, 6.84], [-2.51, 2.88, 10.16], [-3.76, 3.6, 10.16], [-3.75, 3.61, 13.53], [-2.5, 2.89, 13.53], [-2.5, 2.89, 16.76], [-3.75, 3.61, 16.76], [-3.73, 3.61, 20.06], [-2.48, 2.88, 20.05], [-2.47, 2.87, 23.33], [-3.72, 3.59, 23.3], [-4.99, 5.78, 6.84], [-3.74, 5.06, 6.84], [-3.76, 5.05, 10.16], [-5.01, 5.77, 10.16], [-5.0, 5.78, 13.53], [-3.75, 5.06, 13.53], [-3.75, 5.06, 16.76], [-5.0, 5.78, 16.76], [-4.99, 5.77, 20.05], [-3.74, 5.05, 20.05], [-3.72, 5.03, 23.37], [-4.97, 5.76, 23.4], [-3.74, -0.72, 6.84], [-4.99, 7.22, 6.84], [-5.01, 7.21, 10.16], [-3.76, -0.73, 10.16], [-3.75, -0.72, 13.53], [-5.0, 7.22, 13.53], [-5.0, 7.22, 16.76], [-3.75, -0.72, 16.76], [-3.74, -0.73, 20.06], [-4.99, 7.22, 20.06], [-4.97, 7.21, 23.34], [-3.72, -0.75, 23.34], [-8.74, -0.72, 6.84], [-7.49, -1.44, 6.84], [-7.52, -1.45, 10.16], [-8.77, -0.73, 10.16], [-8.76, -0.72, 13.53], [-7.51, -1.44, 13.53], [-7.51, -1.44, 16.76], [-8.76, -0.72, 16.76], [-8.74, -0.73, 20.05], [-7.49, -1.45, 20.06], [-7.47, -1.46, 23.37], [-8.72, -0.74, 23.37], [-1.23, 3.61, 6.84], [-8.74, 0.72, 6.84], [-8.77, 0.71, 10.16], [-1.26, 3.6, 10.16], [-1.25, 3.61, 13.53], [-8.76, 0.72, 13.53], [-8.76, 0.72, 16.76], [-1.25, 3.61, 16.76], [-1.23, 3.61, 20.05], [-8.74, 0.72, 20.06], [-8.72, 0.7, 23.32], [-1.21, 3.59, 23.35], [-2.49, 5.78, 6.84], [-9.99, 2.89, 6.84], [-10.02, 2.88, 10.16], [-2.51, 5.77, 10.16], [-2.5, 5.78, 13.53], [-10.01, 2.89, 13.53], [-10.01, 2.89, 16.76], [-2.5, 5.78, 16.76], [-2.48, 5.77, 20.06], [-9.99, 2.88, 20.05], [-9.98, 2.87, 23.33], [-2.47, 5.76, 23.33], [-3.74, 7.95, 6.84], [-2.49, 7.22, 6.84], [-2.51, 7.21, 10.16], [-3.76, 7.94, 10.16], [-3.75, 7.95, 13.53], [-2.5, 7.22, 13.53], [-2.5, 7.22, 16.76], [-3.75, 7.95, 16.76], [-3.73, 7.94, 20.06], [-2.48, 7.22, 20.06], [-2.47, 7.2, 23.32], [-3.72, 7.92, 23.28], [-9.08, 0.68, 46.98], [-7.52, 3.38, 46.58], [-6.89, 1.22, 44.46], [-9.71, 2.84, 44.45], [-9.08, 0.67, 44.5], [-7.51, 3.38, 42.35], [-9.08, 0.67, 41.82], [-7.51, 3.38, 39.4], [-9.08, 0.67, 38.87], [-9.7, 2.84, 36.75], [-6.89, 1.22, 36.75], [-7.51, 3.38, 36.75], [-5.95, 6.09, 34.64], [-7.51, 3.38, 34.11], [-9.08, 0.67, 31.68], [-7.51, 3.38, 31.16], [-6.89, 1.22, 29.02], [-9.7, 2.84, 29.02], [-9.08, 0.67, 28.96], [-7.51, 3.38, 26.9], [-5.94, 6.09, 26.49], [-10.33, 5.01, 46.98], [-6.26, -0.95, 46.58], [-8.14, 5.55, 44.46], [-8.46, -1.49, 44.45], [-10.33, 5.01, 44.5], [-6.26, -0.95, 42.35], [-10.33, 5.01, 41.82], [-6.26, -0.95, 39.4], [-10.33, 5.01, 38.87], [-8.45, -1.49, 36.75], [-8.14, 5.55, 36.75], [-6.26, -0.95, 36.75], [-4.7, 1.76, 34.64], [-6.26, -0.95, 34.11], [-10.33, 5.01, 31.68], [-6.26, -0.95, 31.16], [-8.14, 5.55, 29.02], [-8.45, -1.49, 29.02], [-10.33, 5.01, 28.96], [-6.26, -0.95, 26.9], [-4.71, 1.75, 26.5], [-4.7, 1.76, 46.98], [-3.14, 4.46, 46.58], [-2.51, 2.3, 44.46], [-5.33, 3.92, 44.45], [-4.7, 1.76, 44.5], [-3.14, 4.47, 42.35], [-4.7, 1.76, 41.82], [-3.14, 4.47, 39.4], [-4.7, 1.76, 38.87], [-5.32, 3.93, 36.75], [-2.51, 2.3, 36.75], [-3.14, 4.47, 36.75], [-10.33, 5.01, 34.64], [-3.14, 4.47, 34.11], [-4.7, 1.76, 31.68], [-3.14, 4.47, 31.16], [-2.51, 2.3, 29.02], [-5.32, 3.92, 29.02], [-4.7, 1.76, 28.96], [-3.14, 4.46, 26.91], [-10.32, 5.02, 26.5], [-5.95, 6.09, 46.98], [-1.89, 0.13, 46.58], [-3.76, 6.63, 44.46], [-4.08, -0.41, 44.45], [-5.95, 6.09, 44.5], [-1.88, 0.13, 42.35], [-5.95, 6.09, 41.82], [-1.88, 0.13, 39.4], [-5.95, 6.09, 38.87], [-4.07, -0.41, 36.75], [-3.76, 6.63, 36.75], [-1.88, 0.13, 36.75], [-9.08, 0.67, 34.64], [-1.88, 0.13, 34.11], [-5.95, 6.09, 31.68], [-1.88, 0.13, 31.16], [-3.76, 6.63, 29.02], [-4.07, -0.41, 29.02], [-5.95, 6.09, 28.96], [-1.88, 0.13, 26.91], [-9.09, 0.67, 26.5]], "largest_force_eV_per_A": 0.038}, "run_times": ["structure search with the learned potential PET-MAD and D3 (264 atoms): 1,140 s on 16 vCPUs (AMD EPYC).", "r²SCAN+rVV10 potentials and edges of a bulk crystal in our DFT code, 2 runs (4 to 7 atoms): 3 to 5 s each on 16 vCPUs (AMD EPYC).", "HSE06 band edges of a bulk crystal in our DFT code, 2 runs (4 to 7 atoms): 4 to 9 s each on 16 vCPUs (AMD EPYC).", "r²SCAN+rVV10 relaxation of a slab in our DFT code, 3 runs (84 to 264 atoms): 42 to 569 s each on 16 vCPUs (Intel Xeon).", "r²SCAN+rVV10 single point of a slab in our DFT code (264 atoms): 354 s on 60 vCPUs (Intel Xeon).", "r²SCAN+rVV10 single point of a slab in our DFT code, 2 runs (84 to 180 atoms): 147 to 179 s each on 16 vCPUs (Intel Xeon)."]}